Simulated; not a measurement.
{"subject": "a clean grain boundary", "material": "WSi2 (C11b)", "boundary": "(311) twin boundary", "method": "Plane-wave PAW DFT in our DFT code, at 0 K, without vibrations or spin–orbit coupling. The cell is a periodic bicrystal of 144 atoms, with two equivalent boundaries about 12 Å apart. r²SCAN relaxed its atoms (to 0.01 eV/Å, from a shaken start in place of the program's test for saddles) and its third vector, with the other two held at r²SCAN's bulk lattice. The boundary's energy is the bicrystal's excess over the perfect crystal, on the same k-points in the plane. The work of separation is the energy to part one boundary into two faces in the same repeat, so it has no plastic work and no larger reconstruction. The faces are as the cut leaves them, and may keep part of the boundary. They may also be rough, or rebuild within that repeat as they relax. r²SCAN relaxed the faces on a coarser mesh, and their energy is on the bicrystal's. The values in PBEsol and RPBE are single points on r²SCAN's structures, scaled evenly to each method's own bulk volume. The bicrystal's mesh has 40 k-points, a Gaussian smearing of 0.15 eV is extrapolated to none, and the smooth cutoff's middle is 450 eV in r²SCAN, 450 eV in PBEsol and 450 eV in RPBE. The search for lower electronic states was on for these energies.", "search": "Potentials only proposed the structures. 5,822 trials, many with annealing, varied the grains' slide and the boundary's number of atoms, in one coincidence cell alone, at the crystal's own composition. Most ran on the learned potential NEP89, and the learned potential PET-MAD ranked the best. The first two searches, which were independent, ended on the same energy. r²SCAN relaxed 4 candidates, and this is the lowest that ended soundly, or the simplest within 0.003 J/m² plus 0.7% of it. The cut is the weaker in r²SCAN of the two weakest that the potential found in 379 trials. It tried flat and wavy cuts, and others from annealing which side each atom goes to, on a fitted count of broken bonds.", "lab_check": "Our energies of conducting compounds' boundaries have no lab check, as we found no usable measurement.", "our_tests": "These are of samples from all our crystals. Of 62 boundaries searched again, about three times as long and from other seeds, 4 fell by 3 to 5% in energy and no other by over 1%. In 30, grains 1.7 times as thick changed the energy by 1.3% on average (at most 6.5%), and the excess volume by 0.03 Å (10% of its mean). Relaxing 13 again, with no symmetry and the program's own tolerances and test for saddles, left 12 within 0.5%, while one grain of the other transformed. On six, VASP's r²SCAN was within 3% of our DFT code's in the work of separation, and in the energy within 4%, or 0.003 J/m² for a twin of 0.02.", "doubts": ["Its work of separation is an upper bound, as a larger repeat or a further search may find a weaker cut."], "geometry": {"relation": "The upper grain is the lower one turned by 180° about the boundary's normal.", "disorientation_deg": 40, "lower_grain's_directions": {"x": "[01-1]"}, "r²SCAN_lattice_constants_A": [3.212, 3.212, 7.804], "in_series": ["twins by 180° about the boundary's normal"]}, "boundary_energy_J_m2": {"r²SCAN": 2.216, "PBEsol": 2.163, "RPBE": 1.934}, "work_of_separation_J_m2": {"r²SCAN": 3.2, "PBEsol": 3.59, "RPBE": 2.76}, "agreement": "The methods agree on the sign of the boundary's energy, and span 13% of r²SCAN's value. The methods agree on the sign of the work of separation, and span 26% of r²SCAN's value.", "r²SCAN_plain_faces": {"about": "r²SCAN relaxed the perfect crystal's slab, 14 Å thick or more and in its smallest repeat, at the flat cut on this plane that the potential found weakest. Where the grains' planes differ, it's the mean of their two slabs. The work to those faces is the work of that cleaving less the boundary's energy.", "work_of_cleaving_the_perfect_crystal_J_m2": 5.51, "work_of_separation_to_those_faces_J_m2": 3.29}, "r²SCAN_form": {"about": "A bond joins unlike atoms within 3.27 Å, so any between like atoms go uncounted. An atom is disturbed if its nearest shells, of twelve or more atoms, lie, as a root mean square, over a tenth of the shortest bond from their places in either grain. A hole's radius is the distance from its middle to the nearest nucleus. Counts are for one boundary.", "excess_volume_A3_per_A2": 0.34, "repeat_in_coincidence_cells": 1, "repeat's_area_A2": 79.9, "the_boundary's_plane_is": "no mirror or glide plane", "disturbed_atoms_per_nm2": 43.8, "net_bonds_missing_per_nm2": 16.3, "bonds_cut_in_separation_per_nm2": 21.3, "shortest_distances_A": {"bicrystal": {"Si–Si": 2.42, "Si–W": 2.43, "W–W": 2.67}, "bulk": {"Si–Si": 2.58, "Si–W": 2.61, "W–W": 3.21}}, "roomiest_hole's_radius_A": {"bicrystal": 2.2, "bulk": 1.74}}, "r²SCAN_sites": {"about": "The 12 most disturbed of the boundary's unlike sites, and then the bulk's.", "columns": ["element", "height_over_the_boundary_A", "in_each_repeat", "bonds", "shortest_bond_A", "mean_bond_A", "voronoi_volume_A3", "bader_charge_e"], "rows": [["Si", 0.77, 1, 5, 2.47, 2.68, 15.2, -0.06], ["Si", 0.45, 1, 4, 2.43, 2.48, 13.1, -0.1], ["Si", -0.77, 1, 4, 2.43, 2.49, 13.7, -0.01], ["Si", -0.94, 1, 5, 2.58, 2.65, 15.8, -0.23], ["Si", 0.49, 1, 3, 2.47, 2.51, 14.7, -0.03], ["W", -0.52, 1, 7, 2.45, 2.5, 13.4, -0.02], ["W", 0.48, 1, 8, 2.51, 2.66, 15.0, 0.35], ["Si", -0.99, 1, 4, 2.57, 2.68, 15.2, 0.05], ["W", -1.01, 1, 8, 2.47, 2.55, 14.3, 0.15], ["Si", -0.7, 1, 4, 2.45, 2.68, 14.0, -0.02], ["Si", 0.54, 1, 4, 2.63, 2.75, 15.6, -0.04], ["W", 1.19, 1, 9, 2.43, 2.55, 13.1, -0.09], ["W", "bulk", null, 10, 2.61, 2.61, 13.4, 0.1], ["Si", "bulk", null, 5, 2.61, 2.61, 13.4, -0.05]]}, "r²SCAN_other_forms": [{"repeat_in_coincidence_cells": 1, "boundary_energy_J_m2": 2.311, "excess_volume_A3_per_A2": 0.27}, {"repeat_in_coincidence_cells": 1, "boundary_energy_J_m2": 2.356, "excess_volume_A3_per_A2": 0.4}], "r²SCAN_structure": {"about": "The relaxed bicrystal, in Cartesian Å. One boundary lies at z = 12.43, and the other at about 0.", "cell": [[8.439, 0.0, 0.0], [3.667, 9.471, 0.0], [0.0, 0.0, 24.854]], "atoms": ["Si 6.78 4.30 0.45", "W 4.54 5.44 0.48", "Si 3.82 0.26 0.49", "Si 1.39 1.17 0.54", "Si 10.65 6.96 0.77", "W 7.45 2.09 1.19", "Si 8.12 7.38 1.20", "Si 4.94 2.89 1.20", "W 5.67 8.24 1.41", "Si 2.64 3.88 1.68", "Si 11.69 9.15 1.70", "W 8.67 4.91 2.05", "Si 5.68 0.65 2.23", "Si 6.28 5.85 2.35", "W 3.21 1.53 2.60", "Si 3.88 6.74 2.66", "Si 9.28 2.51 2.83", "W 9.90 7.71 3.03", "Si 6.84 3.44 3.23", "Si 7.47 8.62 3.37", "W 4.44 4.36 3.53", "Si 1.38 0.07 3.66", "Si 2.05 5.29 3.82", "W 7.45 1.02 4.08", "Si 8.08 6.21 4.18", "Si 5.03 1.96 4.37", "W 5.66 7.16 4.52", "Si 2.64 2.89 4.72", "Si 3.26 8.10 4.86", "W 8.67 3.83 5.04", "Si 9.31 9.03 5.21", "Si 6.25 4.76 5.38", "W 3.21 0.48 5.54", "Si 3.85 5.68 5.69", "Si 0.81 1.42 5.88", "W 9.89 6.62 6.01", "Si 6.86 2.34 6.22", "Si 7.47 7.55 6.36", "W 4.44 3.28 6.56", "Si 5.07 8.47 6.71", "Si 2.03 4.22 6.88", "W 11.11 9.41 7.05", "Si 8.08 5.14 7.22", "Si 5.03 0.87 7.39", "W 5.66 6.07 7.52", "Si 2.63 1.81 7.71", "Si 3.24 7.01 7.93", "W 8.66 2.73 8.06", "Si 9.29 7.92 8.20", "Si 6.26 3.66 8.39", "W 6.88 8.89 8.51", "Si 3.84 4.63 8.76", "Si 0.81 0.35 8.90", "W 9.84 5.53 8.99", "Si 6.87 1.27 9.30", "Si 7.47 6.46 9.41", "W 4.44 2.19 9.56", "Si 5.04 7.32 9.72", "Si 2.03 3.16 9.90", "W 11.09 8.35 10.03", "Si 8.05 4.12 10.25", "Si 8.67 9.28 10.30", "W 5.68 4.91 10.48", "Si 2.66 0.76 10.70", "W 8.68 1.69 11.13", "Si 9.32 6.88 11.23", "W 6.86 7.87 11.41", "Si 3.48 6.21 11.44", "Si 6.20 2.33 11.48", "Si 4.53 8.82 11.66", "Si 3.75 3.58 11.72", "W 9.97 4.61 11.90", "Si 5.32 5.17 12.88", "W 7.56 4.03 12.91", "Si 8.29 9.22 12.92", "Si 10.71 8.30 12.97", "Si 1.45 2.51 13.20", "W 4.66 7.38 13.61", "Si 3.98 2.09 13.62", "Si 7.17 6.58 13.63", "W 6.44 1.24 13.84", "Si 9.46 5.59 14.11", "Si 0.41 0.32 14.13", "W 3.43 4.56 14.48", "Si 6.43 8.83 14.66", "Si 5.82 3.62 14.78", "W 8.89 7.94 15.03", "Si 8.22 2.73 15.09", "Si 2.83 6.96 15.26", "W 2.21 1.76 15.46", "Si 5.26 6.03 15.65", "Si 4.64 0.85 15.80", "W 7.67 5.11 15.96", "Si 10.72 9.40 16.09", "Si 10.06 4.18 16.25", "W 4.65 8.45 16.51", "Si 4.02 3.26 16.60", "Si 7.07 7.51 16.80", "W 6.44 2.31 16.94", "Si 9.47 6.58 17.15", "Si 8.84 1.37 17.29", "W 3.44 5.64 17.47", "Si 2.80 0.44 17.64", "Si 5.86 4.71 17.81", "W 8.89 8.99 17.97", "Si 8.25 3.79 18.12", "Si 11.30 8.05 18.31", "W 2.22 2.85 18.43", "Si 5.24 7.13 18.65", "Si 4.64 1.92 18.79", "W 7.66 6.19 18.99", "Si 7.03 1.00 19.13", "Si 10.08 5.25 19.31", "W 1.00 0.07 19.48", "Si 4.03 4.33 19.65", "Si 7.07 8.60 19.82", "W 6.44 3.40 19.95", "Si 9.48 7.66 20.13", "Si 8.86 2.46 20.36", "W 3.44 6.74 20.49", "Si 2.82 1.55 20.62", "Si 5.84 5.82 20.82", "W 5.22 0.59 20.93", "Si 8.26 4.84 21.19", "Si 11.29 9.12 21.33", "W 2.26 3.94 21.42", "Si 5.23 8.20 21.73", "Si 4.63 3.01 21.84", "W 7.66 7.28 21.98", "Si 7.06 2.15 22.14", "Si 10.07 6.31 22.33", "W 1.02 1.12 22.46", "Si 4.05 5.36 22.68", "Si 3.44 0.19 22.73", "W 6.42 4.56 22.91", "Si 9.44 8.71 23.13", "W 3.43 7.78 23.55", "Si 2.78 2.59 23.66", "W 5.24 1.60 23.84", "Si 8.63 3.26 23.87", "Si 5.91 7.14 23.91", "Si 7.58 0.66 24.08", "Si 8.36 5.89 24.15", "W 2.14 4.86 24.33"]}, "run_times": ["search for the boundary's low forms, on the learned potential NEP89 (in LAMMPS) and the learned potential PET-MAD, 4 runs: 1,483 to 1,953 s each on 16 vCPUs (AMD EPYC).", "r²SCAN relaxation of the bulk, in our DFT code (3 atoms): 136 s on 16 vCPUs (AMD EPYC).", "r²SCAN relaxation of one form of the boundary, with single points of it and of the perfect crystal, in our DFT code, 4 runs (144 atoms): 173 to 265 s each on 32 vCPUs (AMD EPYC, Intel Xeon).", "r²SCAN single points of the bicrystal and the perfect crystal, in our DFT code, 3 runs (144 atoms): 330 to 765 s each on 32 vCPUs (AMD EPYC, Intel Xeon).", "search for the weakest cut, on the learned potential PET-MAD (144 atoms): 147 s on 16 vCPUs (AMD EPYC).", "r²SCAN relaxation and single point of the cleaved cell, in our DFT code, 2 runs (144 atoms): 594 to 1,265 s each on 32 vCPUs (AMD EPYC, Intel Xeon).", "search for the weakest cut, by annealing on broken bonds and then on the learned potential PET-MAD (144 atoms): 333 s on 16 vCPUs (Intel Xeon).", "r²SCAN relaxation and single point of the cleaved cell, in our DFT code, 3 runs (84 to 144 atoms): 37 to 77 s each on one H100.", "PBEsol relaxation of the bulk, in our DFT code (3 atoms): 106 s on 16 vCPUs (AMD EPYC).", "PBEsol single points of the bicrystal and the perfect crystal, in our DFT code (144 atoms): 478 s on 32 vCPUs (Intel Xeon).", "PBEsol single point of the cleaved cell, in our DFT code (144 atoms): 31 s on one H100.", "RPBE relaxation of the bulk, in our DFT code (3 atoms): 105 s on 16 vCPUs (AMD EPYC).", "RPBE single points of the bicrystal and the perfect crystal, in our DFT code (144 atoms): 207 s on 32 vCPUs (AMD EPYC).", "RPBE single point of the cleaved cell, in our DFT code (144 atoms): 29 s on one H100.", "search for the perfect crystal's weakest flat cut, on the learned potential PET-MAD (84 atoms): 42 s on 8 vCPUs (Intel Xeon)."]}